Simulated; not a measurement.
{"series": "Thermal ALD on TiSi(210) with SiH2Cl2", "what_changes": "the metal's precursor", "about": "These values are gathered from the members' own records, and the series may have further members that aren't given here. A pair of members is compared in the methods that have both. The methods disagree on it if two put it in opposite orders, each by more than any stated margin, and it's otherwise too close to tell if one is within that margin. Signs are counted likewise. A percentage is null where the mean size is within the margin. Agreement between methods doesn't show that they're right.", "quantities": [{"quantity": "the lowest temperature at which the precursor by itself goes on depositing its metal, or a carbide, nitride, oxide or phosphide of it, in K", "methods_and_checks": ["Our own mean-field simulations of thermal ALD on one face of the film, every 25 °C from 50 to 650 °C, with rate constants from plane-wave DFT: rev-vdW-DF2's structures and vibrations, and each functional's single points. Doses are 10 Pa of the precursor for 2 s and 100 Pa of each co-reactant for 10 s. optB88-vdW is close kin to rev-vdW-DF2, and RPBE has no dispersion, which can give a molecule a false barrier to landing. The model has only the film's own surface and buries free carbon only where a quantity says so, so it can miss the decomposition that ends a real window. It assumes that by-products never return, so that an uphill cycle can run, that a dose of Si or B limits itself, and that just one layer of a compound film can react in a cycle, and mixes freely. It also assumes that H and a co-reactant's own species don't crowd the precursor's, though in DFT's layers they do. Many windows rest on that, so a note gives rev-vdW-DF2's value with shared crowding where it differs. Each cycle has its own list of steps, whose choice can change a carbon-bearing precursor's growth hundreds of times, and decide whether there is any. A full layer can jam, since a step's products need their whole size in it, which can give a false lack of growth. Growth can be very sensitive to those sizes: making one residue 7% smaller cut one cycle's a hundredfold, and giving fragments that differ only in H their own sizes, in place of one, moved some onsets by over 200 K, in several functionals alike. Growth counts as the film's where it's near its composition, the precursor doesn't go on depositing with its residues, and no one foreign solid stays favoured, with over one atom a nm² of its foreign elements on the face, through all the doses (in unlimited growth, the precursor's) of the last cycle, or of most of the last ones where they swing. One usually is after some dose, so a real film may be impure. Growth doesn't count as self-limited where a longer dose of the precursor, or of a co-reactant with Al or Zn, was found to raise the deposit steeply, to several layers. All four functionals put every checked deposition from a halide, a carbonyl or RuO4 too far uphill, by about half of its enthalpy's mean size, so a lack of growth, or etching, may be false even where they agree. This model missed our pass mark against published processes (70% of each outcome right, and temperatures within 50 K, better than guessing their median and 75% in order). So did an earlier version, whose cases guided its changes. It ran at its own doses, on flat faces, and is fitted to no case, but wasn't built blind to any. Growth counted, self-limited or not, at any temperature that the paper tried, unless one foreign solid stayed favoured. The figures are rev-vdW-DF2's. Its new cases are too few for a pass. Of 6 processes that grew the metal, it grew it in 3, but all of those are just old cases with one more dose. In 6 that grew an oxide or a nitride, it grew no metal, but nothing else either. For 7 precursors, its temperatures of decomposition were a mean 219 K from the published ones (42% of the absolute temperature; +162 K with its sign), or 120 K (23%; +40 K) if their carbon can become graphite, against 85 K for guessing their median. Many of the published ones are only upper bounds, and one is disputed. On the old cases, which are no test of the changes, it grew the metal in 19 of the 24 that did (RPBE in 4, and rev-vdW-DF2 in 2 if every adsorbate crowds every other), and wrongly in 3 of the 11 that didn't. It was off by 78 K (16%; +58 K) in 18 lowest reported temperatures of growth, against 47 K for guessing, and by 267 K (50%; +255 K) in 8 of decomposition, or 126 K (24%; +37 K) with graphite, against 86 K. Temperatures outside 50 to 650 °C count as those ends, and without graphite 9 of the 15 precursors didn't decompose below 650 °C. Most of the processes that grew the metal burn the ligands of Ru, Rh or Ir, and none confirms the model's growth from a chloride, or of a silicide or an aluminide. The model also missed our pass mark on published processes for Co, Cu, Ni, Pt, W and four nitrides, with no silicide or aluminide among them. They were listed beforehand, but the model was then changed after runs on closely related cycles, and a few weren't calculated. In rev-vdW-DF2 it grew the metal in 13 of 15 that did (7 if every adsorbate crowds every other, and 4 in RPBE), though two of those were only a Cu precursor's own decomposition. The count stayed at 13 until more of nitrogen's steps were added, which made it 14, but that came after these results had been seen, so the gain is no test. It grew the metal in just 2 of 12 more that had been set aside as poorer tests. It grew a conducting nitride in 2 of 10 that did, and only from 450 °C. Of 28 that gave an oxide, another nitride or nothing, it wrongly grew the conductor in 11 (4 with that crowding), and nothing in 14. With O₂ or O₃ as the only co-reactant, all 12 processes of Co, Cu, Ni and W really gave oxides, but it gave the metal in 7. It was off by a mean 122 K (23% of the absolute temperature; +89 K with its sign) in 11 lowest reported temperatures of growth, most of all on the nitrides, against 79 K for guessing their median. In 11 temperatures of decomposition, many only bounds and none on Cu or Ni, it was off by 264 K (51%; +264 K), or 135 K (26%; +84 K) with graphite, against 66 K. Those figures count as 650 °C the 2 that didn't grow below that, and the 7 that didn't decompose (1 with graphite)."], "members": [{"member": "Ti(C6H6)2", "note": "No temperature can be given in rev-vdW-DF2, r²SCAN+rVV10, optB88-vdW and RPBE. The precursor's carbon has no sink in the model's main runs, so any that stays shuts the face, and limits the growth by assumption. A lack of deposition by the precursor alone, or a window's upper end, is therefore no sign that it's stable. In the other limit, if its carbon can also become graphite with no barrier, which may be too easy, the precursor alone first goes on depositing at 425 °C in rev-vdW-DF2. Only bare C atoms and chains become graphite, so any other fragments can jam the face, and delay that by over 100 K."}, {"member": "Ti(CH3)2Cp2", "note": "No temperature can be given in rev-vdW-DF2, r²SCAN+rVV10 and RPBE. With shared crowding, 723 K. Any metal from the precursor by itself grows at this compound face's rates, though it would soon cover the face, so such growth may be false. The precursor's carbon has no sink in the model's main runs, so any that stays shuts the face, and limits the growth by assumption. A lack of deposition by the precursor alone, or a window's upper end, is therefore no sign that it's stable. In the other limit, if its carbon can also become graphite with no barrier, which may be too easy, the precursor alone first goes on depositing at 325 °C in rev-vdW-DF2. Only bare C atoms and chains become graphite, so any other fragments can jam the face, and delay that by over 100 K.", "optB88-vdW": 873.0}, {"member": "Ti(N(CH3)2)3Cp", "note": "No temperature can be given in rev-vdW-DF2, r²SCAN+rVV10, optB88-vdW and RPBE. The precursor's carbon has no sink in the model's main runs, so any that stays shuts the face, and limits the growth by assumption. A lack of deposition by the precursor alone, or a window's upper end, is therefore no sign that it's stable. In the other limit, if its carbon can also become graphite with no barrier, which may be too easy, the precursor alone first goes on depositing at 400 °C in rev-vdW-DF2. Only bare C atoms and chains become graphite, so any other fragments can jam the face, and delay that by over 100 K."}, {"member": "Ti(N(CH3)2)4", "note": "No temperature can be given in RPBE. With shared crowding, 498 K. Any metal from the precursor by itself grows at this compound face's rates, though it would soon cover the face, so such growth may be false. The precursor's carbon has no sink in the model's main runs, so any that stays shuts the face, and limits the growth by assumption. A lack of deposition by the precursor alone, or a window's upper end, is therefore no sign that it's stable. In the other limit, if its carbon can also become graphite with no barrier, which may be too easy, the precursor alone first goes on depositing at 200 °C in rev-vdW-DF2. Only bare C atoms and chains become graphite, so any other fragments can jam the face, and delay that by over 100 K.", "rev-vdW-DF2": 548.0, "r²SCAN+rVV10": 598.0, "optB88-vdW": 548.0}, {"member": "TiBr4", "note": "None up to 923 K in rev-vdW-DF2, r²SCAN+rVV10, optB88-vdW and RPBE."}, {"member": "TiCl4", "note": "None up to 923 K in rev-vdW-DF2, r²SCAN+rVV10, optB88-vdW and RPBE."}, {"member": "TiCpCl3", "note": "No temperature can be given in rev-vdW-DF2, r²SCAN+rVV10, optB88-vdW and RPBE. With shared crowding, 848 K. The precursor's carbon has no sink in the model's main runs, so any that stays shuts the face, and limits the growth by assumption. A lack of deposition by the precursor alone, or a window's upper end, is therefore no sign that it's stable. In the other limit, if its carbon can also become graphite with no barrier, which may be too easy, the precursor alone first goes on depositing at 350 °C in rev-vdW-DF2. Only bare C atoms and chains become graphite, so any other fragments can jam the face, and delay that by over 100 K."}, {"member": "TiI4", "note": "None up to 923 K in rev-vdW-DF2, r²SCAN+rVV10, optB88-vdW and RPBE."}]}, {"quantity": "the lowest temperature at which one dose of the precursor by itself leaves a C atom a nm² in broken ligands, in K", "methods_and_checks": ["Our own mean-field simulations of thermal ALD on one face of the film, every 25 °C from 50 to 650 °C, with rate constants from plane-wave DFT: rev-vdW-DF2's structures and vibrations, and each functional's single points. Doses are 10 Pa of the precursor for 2 s and 100 Pa of each co-reactant for 10 s. optB88-vdW is close kin to rev-vdW-DF2, and RPBE has no dispersion, which can give a molecule a false barrier to landing. The model has only the film's own surface and buries free carbon only where a quantity says so, so it can miss the decomposition that ends a real window. It assumes that by-products never return, so that an uphill cycle can run, that a dose of Si or B limits itself, and that just one layer of a compound film can react in a cycle, and mixes freely. It also assumes that H and a co-reactant's own species don't crowd the precursor's, though in DFT's layers they do. Many windows rest on that, so a note gives rev-vdW-DF2's value with shared crowding where it differs. Each cycle has its own list of steps, whose choice can change a carbon-bearing precursor's growth hundreds of times, and decide whether there is any. A full layer can jam, since a step's products need their whole size in it, which can give a false lack of growth. Growth can be very sensitive to those sizes: making one residue 7% smaller cut one cycle's a hundredfold, and giving fragments that differ only in H their own sizes, in place of one, moved some onsets by over 200 K, in several functionals alike. Growth counts as the film's where it's near its composition, the precursor doesn't go on depositing with its residues, and no one foreign solid stays favoured, with over one atom a nm² of its foreign elements on the face, through all the doses (in unlimited growth, the precursor's) of the last cycle, or of most of the last ones where they swing. One usually is after some dose, so a real film may be impure. Growth doesn't count as self-limited where a longer dose of the precursor, or of a co-reactant with Al or Zn, was found to raise the deposit steeply, to several layers. All four functionals put every checked deposition from a halide, a carbonyl or RuO4 too far uphill, by about half of its enthalpy's mean size, so a lack of growth, or etching, may be false even where they agree. This model missed our pass mark against published processes (70% of each outcome right, and temperatures within 50 K, better than guessing their median and 75% in order). So did an earlier version, whose cases guided its changes. It ran at its own doses, on flat faces, and is fitted to no case, but wasn't built blind to any. Growth counted, self-limited or not, at any temperature that the paper tried, unless one foreign solid stayed favoured. The figures are rev-vdW-DF2's. Its new cases are too few for a pass. Of 6 processes that grew the metal, it grew it in 3, but all of those are just old cases with one more dose. In 6 that grew an oxide or a nitride, it grew no metal, but nothing else either. For 7 precursors, its temperatures of decomposition were a mean 219 K from the published ones (42% of the absolute temperature; +162 K with its sign), or 120 K (23%; +40 K) if their carbon can become graphite, against 85 K for guessing their median. Many of the published ones are only upper bounds, and one is disputed. On the old cases, which are no test of the changes, it grew the metal in 19 of the 24 that did (RPBE in 4, and rev-vdW-DF2 in 2 if every adsorbate crowds every other), and wrongly in 3 of the 11 that didn't. It was off by 78 K (16%; +58 K) in 18 lowest reported temperatures of growth, against 47 K for guessing, and by 267 K (50%; +255 K) in 8 of decomposition, or 126 K (24%; +37 K) with graphite, against 86 K. Temperatures outside 50 to 650 °C count as those ends, and without graphite 9 of the 15 precursors didn't decompose below 650 °C. Most of the processes that grew the metal burn the ligands of Ru, Rh or Ir, and none confirms the model's growth from a chloride, or of a silicide or an aluminide. The model also missed our pass mark on published processes for Co, Cu, Ni, Pt, W and four nitrides, with no silicide or aluminide among them. They were listed beforehand, but the model was then changed after runs on closely related cycles, and a few weren't calculated. In rev-vdW-DF2 it grew the metal in 13 of 15 that did (7 if every adsorbate crowds every other, and 4 in RPBE), though two of those were only a Cu precursor's own decomposition. The count stayed at 13 until more of nitrogen's steps were added, which made it 14, but that came after these results had been seen, so the gain is no test. It grew the metal in just 2 of 12 more that had been set aside as poorer tests. It grew a conducting nitride in 2 of 10 that did, and only from 450 °C. Of 28 that gave an oxide, another nitride or nothing, it wrongly grew the conductor in 11 (4 with that crowding), and nothing in 14. With O₂ or O₃ as the only co-reactant, all 12 processes of Co, Cu, Ni and W really gave oxides, but it gave the metal in 7. It was off by a mean 122 K (23% of the absolute temperature; +89 K with its sign) in 11 lowest reported temperatures of growth, most of all on the nitrides, against 79 K for guessing their median. In 11 temperatures of decomposition, many only bounds and none on Cu or Ni, it was off by 264 K (51%; +264 K), or 135 K (26%; +84 K) with graphite, against 66 K. Those figures count as 650 °C the 2 that didn't grow below that, and the 7 that didn't decompose (1 with graphite)."], "members": [{"member": "Ti(C6H6)2", "note": "None up to 923 K in RPBE. Perhaps lower in rev-vdW-DF2, r²SCAN+rVV10 and optB88-vdW. The precursor's carbon has no sink in the model's main runs, so any that stays shuts the face, and limits the growth by assumption. A lack of deposition by the precursor alone, or a window's upper end, is therefore no sign that it's stable. In the other limit, if its carbon can also become graphite with no barrier, which may be too easy, the precursor alone first goes on depositing at 425 °C in rev-vdW-DF2. Only bare C atoms and chains become graphite, so any other fragments can jam the face, and delay that by over 100 K.", "rev-vdW-DF2": 323.0, "r²SCAN+rVV10": 323.0, "optB88-vdW": 323.0}, {"member": "Ti(CH3)2Cp2", "note": "None up to 923 K in RPBE. Perhaps lower in rev-vdW-DF2. With shared crowding, 373 K. Any metal from the precursor by itself grows at this compound face's rates, though it would soon cover the face, so such growth may be false. The precursor's carbon has no sink in the model's main runs, so any that stays shuts the face, and limits the growth by assumption. A lack of deposition by the precursor alone, or a window's upper end, is therefore no sign that it's stable. In the other limit, if its carbon can also become graphite with no barrier, which may be too easy, the precursor alone first goes on depositing at 325 °C in rev-vdW-DF2. Only bare C atoms and chains become graphite, so any other fragments can jam the face, and delay that by over 100 K.", "rev-vdW-DF2": 323.0, "r²SCAN+rVV10": 373.0, "optB88-vdW": 348.0}, {"member": "Ti(N(CH3)2)3Cp", "note": "None up to 923 K in RPBE. Perhaps lower in rev-vdW-DF2, r²SCAN+rVV10 and optB88-vdW. The precursor's carbon has no sink in the model's main runs, so any that stays shuts the face, and limits the growth by assumption. A lack of deposition by the precursor alone, or a window's upper end, is therefore no sign that it's stable. In the other limit, if its carbon can also become graphite with no barrier, which may be too easy, the precursor alone first goes on depositing at 400 °C in rev-vdW-DF2. Only bare C atoms and chains become graphite, so any other fragments can jam the face, and delay that by over 100 K.", "rev-vdW-DF2": 323.0, "r²SCAN+rVV10": 323.0, "optB88-vdW": 323.0}, {"member": "Ti(N(CH3)2)4", "note": "None up to 923 K in RPBE. Perhaps lower in rev-vdW-DF2 and optB88-vdW. With shared crowding, 398 K. Any metal from the precursor by itself grows at this compound face's rates, though it would soon cover the face, so such growth may be false. The precursor's carbon has no sink in the model's main runs, so any that stays shuts the face, and limits the growth by assumption. A lack of deposition by the precursor alone, or a window's upper end, is therefore no sign that it's stable. In the other limit, if its carbon can also become graphite with no barrier, which may be too easy, the precursor alone first goes on depositing at 200 °C in rev-vdW-DF2. Only bare C atoms and chains become graphite, so any other fragments can jam the face, and delay that by over 100 K.", "rev-vdW-DF2": 323.0, "r²SCAN+rVV10": 398.0, "optB88-vdW": 323.0}, {"member": "TiCpCl3", "note": "With shared crowding, 448 K. The precursor's carbon has no sink in the model's main runs, so any that stays shuts the face, and limits the growth by assumption. A lack of deposition by the precursor alone, or a window's upper end, is therefore no sign that it's stable. In the other limit, if its carbon can also become graphite with no barrier, which may be too easy, the precursor alone first goes on depositing at 350 °C in rev-vdW-DF2. Only bare C atoms and chains become graphite, so any other fragments can jam the face, and delay that by over 100 K.", "rev-vdW-DF2": 473.0, "r²SCAN+rVV10": 448.0, "optB88-vdW": 473.0, "RPBE": 748.0}], "agreement": {"margin": 25.0, "all methods but RPBE": {"on_each_member's_sign": {"agree": 5, "disagree": 0}, "on_each_pair's_order": {"agree": 4, "disagree": 0, "too_close_to_tell": 6}}, "all methods": {"on_each_member's_sign": {"agree": 5, "disagree": 0}, "on_each_pair's_order": {"agree": 4, "disagree": 0, "too_close_to_tell": 6}}, "r²SCAN+rVV10 against rev-vdW-DF2": {"on_each_member's_sign": {"agree": 5, "disagree": 0}, "on_each_pair's_order": {"agree": 4, "disagree": 0, "too_close_to_tell": 6}, "mean_difference": 20.0, "mean_absolute_difference_as_percent_of_the_mean_size": 8.5, "mean_absolute_difference_in_changes_between_members_as_percent_of_their_mean_size": 83.3}, "optB88-vdW against rev-vdW-DF2": {"on_each_member's_sign": {"agree": 5, "disagree": 0}, "on_each_pair's_order": {"agree": 4, "disagree": 0, "too_close_to_tell": 6}, "mean_difference": 5.0, "mean_absolute_difference_as_percent_of_the_mean_size": 1.4, "mean_absolute_difference_in_changes_between_members_as_percent_of_their_mean_size": 16.7}}}, {"quantity": "the lowest temperature at which the precursor by itself goes on depositing if its carbon can also become graphite with no barrier, in K", "methods_and_checks": ["Our own mean-field simulations of thermal ALD on one face of the film, every 25 °C from 50 to 650 °C, with rate constants from plane-wave DFT: rev-vdW-DF2's structures and vibrations, and each functional's single points. Doses are 10 Pa of the precursor for 2 s and 100 Pa of each co-reactant for 10 s. optB88-vdW is close kin to rev-vdW-DF2, and RPBE has no dispersion, which can give a molecule a false barrier to landing. The model has only the film's own surface and buries free carbon only where a quantity says so, so it can miss the decomposition that ends a real window. It assumes that by-products never return, so that an uphill cycle can run, that a dose of Si or B limits itself, and that just one layer of a compound film can react in a cycle, and mixes freely. It also assumes that H and a co-reactant's own species don't crowd the precursor's, though in DFT's layers they do. Many windows rest on that, so a note gives rev-vdW-DF2's value with shared crowding where it differs. Each cycle has its own list of steps, whose choice can change a carbon-bearing precursor's growth hundreds of times, and decide whether there is any. A full layer can jam, since a step's products need their whole size in it, which can give a false lack of growth. Growth can be very sensitive to those sizes: making one residue 7% smaller cut one cycle's a hundredfold, and giving fragments that differ only in H their own sizes, in place of one, moved some onsets by over 200 K, in several functionals alike. Growth counts as the film's where it's near its composition, the precursor doesn't go on depositing with its residues, and no one foreign solid stays favoured, with over one atom a nm² of its foreign elements on the face, through all the doses (in unlimited growth, the precursor's) of the last cycle, or of most of the last ones where they swing. One usually is after some dose, so a real film may be impure. Growth doesn't count as self-limited where a longer dose of the precursor, or of a co-reactant with Al or Zn, was found to raise the deposit steeply, to several layers. All four functionals put every checked deposition from a halide, a carbonyl or RuO4 too far uphill, by about half of its enthalpy's mean size, so a lack of growth, or etching, may be false even where they agree. This model missed our pass mark against published processes (70% of each outcome right, and temperatures within 50 K, better than guessing their median and 75% in order). So did an earlier version, whose cases guided its changes. It ran at its own doses, on flat faces, and is fitted to no case, but wasn't built blind to any. Growth counted, self-limited or not, at any temperature that the paper tried, unless one foreign solid stayed favoured. The figures are rev-vdW-DF2's. Its new cases are too few for a pass. Of 6 processes that grew the metal, it grew it in 3, but all of those are just old cases with one more dose. In 6 that grew an oxide or a nitride, it grew no metal, but nothing else either. For 7 precursors, its temperatures of decomposition were a mean 219 K from the published ones (42% of the absolute temperature; +162 K with its sign), or 120 K (23%; +40 K) if their carbon can become graphite, against 85 K for guessing their median. Many of the published ones are only upper bounds, and one is disputed. On the old cases, which are no test of the changes, it grew the metal in 19 of the 24 that did (RPBE in 4, and rev-vdW-DF2 in 2 if every adsorbate crowds every other), and wrongly in 3 of the 11 that didn't. It was off by 78 K (16%; +58 K) in 18 lowest reported temperatures of growth, against 47 K for guessing, and by 267 K (50%; +255 K) in 8 of decomposition, or 126 K (24%; +37 K) with graphite, against 86 K. Temperatures outside 50 to 650 °C count as those ends, and without graphite 9 of the 15 precursors didn't decompose below 650 °C. Most of the processes that grew the metal burn the ligands of Ru, Rh or Ir, and none confirms the model's growth from a chloride, or of a silicide or an aluminide. The model also missed our pass mark on published processes for Co, Cu, Ni, Pt, W and four nitrides, with no silicide or aluminide among them. They were listed beforehand, but the model was then changed after runs on closely related cycles, and a few weren't calculated. In rev-vdW-DF2 it grew the metal in 13 of 15 that did (7 if every adsorbate crowds every other, and 4 in RPBE), though two of those were only a Cu precursor's own decomposition. The count stayed at 13 until more of nitrogen's steps were added, which made it 14, but that came after these results had been seen, so the gain is no test. It grew the metal in just 2 of 12 more that had been set aside as poorer tests. It grew a conducting nitride in 2 of 10 that did, and only from 450 °C. Of 28 that gave an oxide, another nitride or nothing, it wrongly grew the conductor in 11 (4 with that crowding), and nothing in 14. With O₂ or O₃ as the only co-reactant, all 12 processes of Co, Cu, Ni and W really gave oxides, but it gave the metal in 7. It was off by a mean 122 K (23% of the absolute temperature; +89 K with its sign) in 11 lowest reported temperatures of growth, most of all on the nitrides, against 79 K for guessing their median. In 11 temperatures of decomposition, many only bounds and none on Cu or Ni, it was off by 264 K (51%; +264 K), or 135 K (26%; +84 K) with graphite, against 66 K. Those figures count as 650 °C the 2 that didn't grow below that, and the 7 that didn't decompose (1 with graphite)."], "members": [{"member": "Ti(C6H6)2", "note": "No temperature can be given in RPBE. The precursor's carbon has no sink in the model's main runs, so any that stays shuts the face, and limits the growth by assumption. A lack of deposition by the precursor alone, or a window's upper end, is therefore no sign that it's stable. In the other limit, if its carbon can also become graphite with no barrier, which may be too easy, the precursor alone first goes on depositing at 425 °C in rev-vdW-DF2. Only bare C atoms and chains become graphite, so any other fragments can jam the face, and delay that by over 100 K.", "rev-vdW-DF2": 698.0, "r²SCAN+rVV10": 698.0, "optB88-vdW": 648.0}, {"member": "Ti(CH3)2Cp2", "note": "No temperature can be given in RPBE. Any metal from the precursor by itself grows at this compound face's rates, though it would soon cover the face, so such growth may be false. The precursor's carbon has no sink in the model's main runs, so any that stays shuts the face, and limits the growth by assumption. A lack of deposition by the precursor alone, or a window's upper end, is therefore no sign that it's stable. In the other limit, if its carbon can also become graphite with no barrier, which may be too easy, the precursor alone first goes on depositing at 325 °C in rev-vdW-DF2. Only bare C atoms and chains become graphite, so any other fragments can jam the face, and delay that by over 100 K.", "rev-vdW-DF2": 598.0, "r²SCAN+rVV10": 623.0, "optB88-vdW": 598.0}, {"member": "Ti(N(CH3)2)3Cp", "note": "No temperature can be given in RPBE. With shared crowding, 648 K. The precursor's carbon has no sink in the model's main runs, so any that stays shuts the face, and limits the growth by assumption. A lack of deposition by the precursor alone, or a window's upper end, is therefore no sign that it's stable. In the other limit, if its carbon can also become graphite with no barrier, which may be too easy, the precursor alone first goes on depositing at 400 °C in rev-vdW-DF2. Only bare C atoms and chains become graphite, so any other fragments can jam the face, and delay that by over 100 K.", "rev-vdW-DF2": 673.0, "r²SCAN+rVV10": 873.0, "optB88-vdW": 548.0}, {"member": "Ti(N(CH3)2)4", "note": "No temperature can be given in RPBE. With shared crowding, 498 K. Any metal from the precursor by itself grows at this compound face's rates, though it would soon cover the face, so such growth may be false. The precursor's carbon has no sink in the model's main runs, so any that stays shuts the face, and limits the growth by assumption. A lack of deposition by the precursor alone, or a window's upper end, is therefore no sign that it's stable. In the other limit, if its carbon can also become graphite with no barrier, which may be too easy, the precursor alone first goes on depositing at 200 °C in rev-vdW-DF2. Only bare C atoms and chains become graphite, so any other fragments can jam the face, and delay that by over 100 K.", "rev-vdW-DF2": 473.0, "r²SCAN+rVV10": 523.0, "optB88-vdW": 498.0}, {"member": "TiCpCl3", "note": "The precursor's carbon has no sink in the model's main runs, so any that stays shuts the face, and limits the growth by assumption. A lack of deposition by the precursor alone, or a window's upper end, is therefore no sign that it's stable. In the other limit, if its carbon can also become graphite with no barrier, which may be too easy, the precursor alone first goes on depositing at 350 °C in rev-vdW-DF2. Only bare C atoms and chains become graphite, so any other fragments can jam the face, and delay that by over 100 K.", "rev-vdW-DF2": 623.0, "r²SCAN+rVV10": 648.0, "optB88-vdW": 623.0, "RPBE": 773.0}], "agreement": {"margin": 25.0, "all methods but RPBE": {"on_each_member's_sign": {"agree": 5, "disagree": 0}, "on_each_pair's_order": {"agree": 5, "disagree": 3, "too_close_to_tell": 2}}, "all methods": {"on_each_member's_sign": {"agree": 5, "disagree": 0}, "on_each_pair's_order": {"agree": 5, "disagree": 3, "too_close_to_tell": 2}}, "r²SCAN+rVV10 against rev-vdW-DF2": {"on_each_member's_sign": {"agree": 5, "disagree": 0}, "on_each_pair's_order": {"agree": 8, "disagree": 0, "too_close_to_tell": 2}, "mean_difference": 60.0, "mean_absolute_difference_as_percent_of_the_mean_size": 9.8, "mean_absolute_difference_in_changes_between_members_as_percent_of_their_mean_size": 81.0}, "optB88-vdW against rev-vdW-DF2": {"on_each_member's_sign": {"agree": 5, "disagree": 0}, "on_each_pair's_order": {"agree": 5, "disagree": 2, "too_close_to_tell": 3}, "mean_difference": -30.0, "mean_absolute_difference_as_percent_of_the_mean_size": 6.5, "mean_absolute_difference_in_changes_between_members_as_percent_of_their_mean_size": 66.7}}}, {"quantity": "the width of the film's window of self-limited growth up to 400 °C, in K (25 for each temperature in it)", "methods_and_checks": ["Our own mean-field simulations of thermal ALD on one face of the film, every 25 °C from 50 to 650 °C, with rate constants from plane-wave DFT: rev-vdW-DF2's structures and vibrations, and each functional's single points. Doses are 10 Pa of the precursor for 2 s and 100 Pa of each co-reactant for 10 s. optB88-vdW is close kin to rev-vdW-DF2, and RPBE has no dispersion, which can give a molecule a false barrier to landing. The model has only the film's own surface and buries free carbon only where a quantity says so, so it can miss the decomposition that ends a real window. It assumes that by-products never return, so that an uphill cycle can run, that a dose of Si or B limits itself, and that just one layer of a compound film can react in a cycle, and mixes freely. It also assumes that H and a co-reactant's own species don't crowd the precursor's, though in DFT's layers they do. Many windows rest on that, so a note gives rev-vdW-DF2's value with shared crowding where it differs. Each cycle has its own list of steps, whose choice can change a carbon-bearing precursor's growth hundreds of times, and decide whether there is any. A full layer can jam, since a step's products need their whole size in it, which can give a false lack of growth. Growth can be very sensitive to those sizes: making one residue 7% smaller cut one cycle's a hundredfold, and giving fragments that differ only in H their own sizes, in place of one, moved some onsets by over 200 K, in several functionals alike. Growth counts as the film's where it's near its composition, the precursor doesn't go on depositing with its residues, and no one foreign solid stays favoured, with over one atom a nm² of its foreign elements on the face, through all the doses (in unlimited growth, the precursor's) of the last cycle, or of most of the last ones where they swing. One usually is after some dose, so a real film may be impure. Growth doesn't count as self-limited where a longer dose of the precursor, or of a co-reactant with Al or Zn, was found to raise the deposit steeply, to several layers. All four functionals put every checked deposition from a halide, a carbonyl or RuO4 too far uphill, by about half of its enthalpy's mean size, so a lack of growth, or etching, may be false even where they agree. This model missed our pass mark against published processes (70% of each outcome right, and temperatures within 50 K, better than guessing their median and 75% in order). So did an earlier version, whose cases guided its changes. It ran at its own doses, on flat faces, and is fitted to no case, but wasn't built blind to any. Growth counted, self-limited or not, at any temperature that the paper tried, unless one foreign solid stayed favoured. The figures are rev-vdW-DF2's. Its new cases are too few for a pass. Of 6 processes that grew the metal, it grew it in 3, but all of those are just old cases with one more dose. In 6 that grew an oxide or a nitride, it grew no metal, but nothing else either. For 7 precursors, its temperatures of decomposition were a mean 219 K from the published ones (42% of the absolute temperature; +162 K with its sign), or 120 K (23%; +40 K) if their carbon can become graphite, against 85 K for guessing their median. Many of the published ones are only upper bounds, and one is disputed. On the old cases, which are no test of the changes, it grew the metal in 19 of the 24 that did (RPBE in 4, and rev-vdW-DF2 in 2 if every adsorbate crowds every other), and wrongly in 3 of the 11 that didn't. It was off by 78 K (16%; +58 K) in 18 lowest reported temperatures of growth, against 47 K for guessing, and by 267 K (50%; +255 K) in 8 of decomposition, or 126 K (24%; +37 K) with graphite, against 86 K. Temperatures outside 50 to 650 °C count as those ends, and without graphite 9 of the 15 precursors didn't decompose below 650 °C. Most of the processes that grew the metal burn the ligands of Ru, Rh or Ir, and none confirms the model's growth from a chloride, or of a silicide or an aluminide. The model also missed our pass mark on published processes for Co, Cu, Ni, Pt, W and four nitrides, with no silicide or aluminide among them. They were listed beforehand, but the model was then changed after runs on closely related cycles, and a few weren't calculated. In rev-vdW-DF2 it grew the metal in 13 of 15 that did (7 if every adsorbate crowds every other, and 4 in RPBE), though two of those were only a Cu precursor's own decomposition. The count stayed at 13 until more of nitrogen's steps were added, which made it 14, but that came after these results had been seen, so the gain is no test. It grew the metal in just 2 of 12 more that had been set aside as poorer tests. It grew a conducting nitride in 2 of 10 that did, and only from 450 °C. Of 28 that gave an oxide, another nitride or nothing, it wrongly grew the conductor in 11 (4 with that crowding), and nothing in 14. With O₂ or O₃ as the only co-reactant, all 12 processes of Co, Cu, Ni and W really gave oxides, but it gave the metal in 7. It was off by a mean 122 K (23% of the absolute temperature; +89 K with its sign) in 11 lowest reported temperatures of growth, most of all on the nitrides, against 79 K for guessing their median. In 11 temperatures of decomposition, many only bounds and none on Cu or Ni, it was off by 264 K (51%; +264 K), or 135 K (26%; +84 K) with graphite, against 66 K. Those figures count as 650 °C the 2 that didn't grow below that, and the 7 that didn't decompose (1 with graphite)."], "members": [{"member": "Ti(C6H6)2", "note": "The precursor's carbon has no sink in the model's main runs, so any that stays shuts the face, and limits the growth by assumption. A lack of deposition by the precursor alone, or a window's upper end, is therefore no sign that it's stable. In the other limit, if its carbon can also become graphite with no barrier, which may be too easy, the precursor alone first goes on depositing at 425 °C in rev-vdW-DF2. Only bare C atoms and chains become graphite, so any other fragments can jam the face, and delay that by over 100 K. ", "rev-vdW-DF2": 0.0, "r²SCAN+rVV10": 0.0, "optB88-vdW": 0.0, "RPBE": 0.0}, {"member": "Ti(CH3)2Cp2", "note": "Any metal from the precursor by itself grows at this compound face's rates, though it would soon cover the face, so such growth may be false. The precursor's carbon has no sink in the model's main runs, so any that stays shuts the face, and limits the growth by assumption. A lack of deposition by the precursor alone, or a window's upper end, is therefore no sign that it's stable. In the other limit, if its carbon can also become graphite with no barrier, which may be too easy, the precursor alone first goes on depositing at 325 °C in rev-vdW-DF2. Only bare C atoms and chains become graphite, so any other fragments can jam the face, and delay that by over 100 K. At 400 °C in optB88-vdW the cycles don't settle, but swing, and their mean is given. Such swings need the model's uniform layer, and may not be real.", "rev-vdW-DF2": 0.0, "r²SCAN+rVV10": 0.0, "optB88-vdW": 0.0, "RPBE": 0.0}, {"member": "Ti(N(CH3)2)3Cp", "note": "The precursor's carbon has no sink in the model's main runs, so any that stays shuts the face, and limits the growth by assumption. A lack of deposition by the precursor alone, or a window's upper end, is therefore no sign that it's stable. In the other limit, if its carbon can also become graphite with no barrier, which may be too easy, the precursor alone first goes on depositing at 400 °C in rev-vdW-DF2. Only bare C atoms and chains become graphite, so any other fragments can jam the face, and delay that by over 100 K. At 400 °C in optB88-vdW the cycles don't settle, but swing, and their mean is given. Such swings need the model's uniform layer, and may not be real.", "rev-vdW-DF2": 0.0, "r²SCAN+rVV10": 0.0, "optB88-vdW": 0.0, "RPBE": 0.0}, {"member": "Ti(N(CH3)2)4", "note": "Any metal from the precursor by itself grows at this compound face's rates, though it would soon cover the face, so such growth may be false. The precursor's carbon has no sink in the model's main runs, so any that stays shuts the face, and limits the growth by assumption. A lack of deposition by the precursor alone, or a window's upper end, is therefore no sign that it's stable. In the other limit, if its carbon can also become graphite with no barrier, which may be too easy, the precursor alone first goes on depositing at 200 °C in rev-vdW-DF2. Only bare C atoms and chains become graphite, so any other fragments can jam the face, and delay that by over 100 K. Growth counts as self-limited at 650 °C in r²SCAN+rVV10; 250 to 350 °C in optB88-vdW, though it's unlimited at a lower temperature. Only thresholds tell the two apart, so it may still rise in step with the dose.", "rev-vdW-DF2": 0.0, "r²SCAN+rVV10": 0.0, "optB88-vdW": 0.0, "RPBE": 0.0}, {"member": "TiBr4", "rev-vdW-DF2": 0.0, "r²SCAN+rVV10": 0.0, "optB88-vdW": 0.0, "RPBE": 0.0}, {"member": "TiCl4", "rev-vdW-DF2": 0.0, "r²SCAN+rVV10": 0.0, "optB88-vdW": 0.0, "RPBE": 0.0}, {"member": "TiCpCl3", "note": "The precursor's carbon has no sink in the model's main runs, so any that stays shuts the face, and limits the growth by assumption. A lack of deposition by the precursor alone, or a window's upper end, is therefore no sign that it's stable. In the other limit, if its carbon can also become graphite with no barrier, which may be too easy, the precursor alone first goes on depositing at 350 °C in rev-vdW-DF2. Only bare C atoms and chains become graphite, so any other fragments can jam the face, and delay that by over 100 K. ", "rev-vdW-DF2": 0.0, "r²SCAN+rVV10": 0.0, "optB88-vdW": 0.0, "RPBE": 0.0}, {"member": "TiI4", "rev-vdW-DF2": 0.0, "r²SCAN+rVV10": 0.0, "optB88-vdW": 0.0, "RPBE": 0.0}], "agreement": {"margin": 25.0, "all methods but RPBE": {"on_each_member's_sign": {"agree": 0, "disagree": 0, "too_close_to_tell": 8}, "on_each_pair's_order": {"agree": 0, "disagree": 0, "too_close_to_tell": 28}}, "all methods": {"on_each_member's_sign": {"agree": 0, "disagree": 0, "too_close_to_tell": 8}, "on_each_pair's_order": {"agree": 0, "disagree": 0, "too_close_to_tell": 28}}, "r²SCAN+rVV10 against rev-vdW-DF2": {"on_each_member's_sign": {"agree": 0, "disagree": 0, "too_close_to_tell": 8}, "on_each_pair's_order": {"agree": 0, "disagree": 0, "too_close_to_tell": 28}, "mean_difference": 0.0, "mean_absolute_difference_as_percent_of_the_mean_size": null, "mean_absolute_difference_in_changes_between_members_as_percent_of_their_mean_size": null}, "optB88-vdW against rev-vdW-DF2": {"on_each_member's_sign": {"agree": 0, "disagree": 0, "too_close_to_tell": 8}, "on_each_pair's_order": {"agree": 0, "disagree": 0, "too_close_to_tell": 28}, "mean_difference": 0.0, "mean_absolute_difference_as_percent_of_the_mean_size": null, "mean_absolute_difference_in_changes_between_members_as_percent_of_their_mean_size": null}, "RPBE against rev-vdW-DF2": {"on_each_member's_sign": {"agree": 0, "disagree": 0, "too_close_to_tell": 8}, "on_each_pair's_order": {"agree": 0, "disagree": 0, "too_close_to_tell": 28}, "mean_difference": 0.0, "mean_absolute_difference_as_percent_of_the_mean_size": null, "mean_absolute_difference_in_changes_between_members_as_percent_of_their_mean_size": null}}}]}